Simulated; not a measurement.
{"formula": "Sc7Rh3", "space_group": "P6_3mc", "property": "plasma frequency and Fermi velocity", "method": {"name": "r²SCAN", "program": "The DFT code and BoltzTraP2 26.3.1", "known_error": "In our tests on 28 metals, its plasma frequencies missed the measured ones by 13% in the median and were mostly too high, most of all in the magnets Fe and FeSn, at 1.7 and 2.6 times the measured."}, "notes": ["BoltzTraP2 interpolated the bands from 324 irreducible k-points. The sums over the Fermi surface are at 300 K, without spin–orbit coupling. The plasma frequency is Drude's, unscreened. All electrons are taken to have one mean free path λ, which isn't calculated. Correlations that make electrons heavier are left out.", "These are the figures of the magnetic order that is given, and can change much with that order."], "caution": "The crystal's structure or ground state is in some doubt; see the notes after the results.", "structure": {"cell": {"a": 9.134, "c": 5.741}, "sites": [["Sc", "2b", "1/3", "2/3", 0], ["Sc", "6c", 0.1252, 0.8748, 0.201], ["Sc", "6c", 0.4595, 0.5405, 0.4975], ["Rh", "6c", 0.1899, 0.8101, 0.7663]], "relaxed_in": "r²SCAN", "starting_structure": "a guess, made by putting other elements into another crystal's structure, and relaxing or resizing it with learned potentials"}, "values": {"plasma_frequency_eV": 1.13, "rms_fermi_velocity_1e5_m_per_s": 1.33, "resistivity_times_mean_free_path_1e-16_ohm_m2": 55.8, "lowest_plasma_frequency_eV": 1.06, "highest_plasma_frequency_eV": 1.27, "resistivity_times_mean_free_path_along_best_axis_1e-16_ohm_m2": 44.0, "resistivity_times_mean_free_path_along_worst_axis_1e-16_ohm_m2": 64.4, "spin_polarisation_of_current_percent": -15}, "ground_state": {"method": "r²SCAN", "program": "dft", "energy_above_hull_meV_per_atom": 34, "magnetic_order": "ferromagnetic"}, "notes_on_the_results": {"notes": ["The plasma frequency is 1.06 eV in the ab plane and 1.27 along c, with a root mean square of 1.13.", "The resistivity times λ is 64.4 × 10⁻¹⁶ Ω m² in the ab plane and 44.0 along c, with a harmonic mean of 55.8.", "The mean plasma frequency is 0.74 eV for the majority spin and 0.86 eV for the minority spin, which add in squares. In these sums the two spins have 0.27 and 0.31 states per eV and atom, with root-mean-square velocities of 1.27 and 1.38 × 10⁵ m/s. With one relaxation time, the current's spin polarisation is 15%, in favour of the minority spin.", "The remaining notes are on the crystal's structure and ground state.", "DFT often gives a metal weak moments that the real one lacks, so this one's may not be real."]}, "run_times": {"this_property": ["r²SCAN single point with band energies, 7 runs (20 atoms, 324 k-points, spin-polarised): from 70 s (bands at 25 k-points) to 8.2 min (bands at 320 k-points) on 16 vCPUs, summing to 30 min.", "BoltzTraP2, band interpolation and Boltzmann transport, 4 runs (20 atoms): from 5 s (30 bands, 25 irreducible k-points) to 6 s (31 bands, 324 irreducible k-points) on 4 vCPUs (AMD EPYC), summing to 21 s.", "Together these used 8.0 vCPU-hours."]}}